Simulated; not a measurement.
{"formula": "K6TcAs4", "space_group": "P6_3mc", "property": "magnetic ground state among collinear orders", "method": {"name": "r²SCAN+rVV10", "program": "dft", "known_error": "On metals with no moment on V to Ni or in an f shell in our tests, it told rightly whether a magnet has a net moment or is an antiferromagnet in 4 of 7, gave moments to 7 of 18 that have no magnetic order, and made weak magnets' moments several times too large. Its competing phases and elements may have used any of our builds. Put on one zero, their energies agreed within 0.13 meV per atom in nine of ten, but about one magnetic run in fifty ended in another state."}, "notes": ["The moments are spins alone, and a site's is that within a sphere whose radius is about 0.4 of its atom's shortest bond.", "The polarisation is averaged over about 0.1 eV.", "r²SCAN+rVV10 can give a metal moments that are too large, or that the real one lacks, and can choose the wrong order."], "caution": "Some of these results are doubtful; see the notes after them.", "values": {"magnetic_order": "ferromagnetic", "kind_of_order_is_decided_in_this_method": true, "net_moment_μB_per_formula_unit": 1.0, "magnetisation_T": 0.032, "site_moments_μB": {"Tc": 0.61}, "spin_polarisation_at_fermi_level_percent": 100, "whole_band_gap_of_the_insulating_spin_eV": 0.85, "list_of_orders": [{"order": "parallel spins", "energy_meV_per_magnetic_atom": 0}, {"order": "spins opposed in 1/3 of the Tc–Tc pairs at 7.12 Å", "energy_meV_per_magnetic_atom": 11.9}, {"order": "spins opposed in all of the Tc–Tc pairs at 7.12 Å", "energy_meV_per_magnetic_atom": 13.1}, {"order": "spins opposed in 2/3 of the Tc–Tc pairs at 7.12 Å", "energy_meV_per_magnetic_atom": 14.0}]}, "structure": {"cell": {"a": 10.196, "c": 8.023}, "sites": [["K", "6c", 0.1444, 0.8556, 0], ["K", "6c", 0.4695, 0.5305, 0.3156], ["Tc", "2b", "1/3", "2/3", 0.7058], ["As", "2b", "1/3", "2/3", 0.0008], ["As", "6c", 0.2057, 0.7943, 0.6118]], "relaxed_in": "r²SCAN+rVV10", "starting_structure": "a guess, made by putting other elements into another crystal's structure, and relaxing or resizing it with learned potentials"}, "ground_state": {"method": "r²SCAN+rVV10", "program": "dft", "energy_above_hull_meV_per_atom": 6}, "notes_on_the_results": {"notes": ["By their coarse meshes of k-points, the list's energies can be several meV off.", "This is the lowest state found from six collinear starts. The list's distances and energies, per Tc, are from rougher runs with fewer k-points, on the structure relaxed from parallel spins. With the full k-points, and relaxed only where that promised a gain, the best other state lies 11.9 meV per Tc higher. The list leaves out further states, from +31 up.", "The ground state's Fermi level lies about 0.2 eV above a gap of about 0.4 eV, with 2 electrons between them for every 22 atoms. It is a half-metal, with its gap in the minority spin."]}}